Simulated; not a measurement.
{"series": "Thermal ALD from Co(CH2CHCH2)(CO)3 and SiH2I2", "what_changes": "the film or its face", "about": "These values are gathered from the members' own records, and the series may have further members that aren't given here. A pair of members is compared in the methods that have both. The methods disagree on it if two put it in opposite orders, each by more than any stated margin, and it's otherwise too close to tell if one is within that margin. Signs are counted likewise. A percentage is null where the mean size is within the margin. Agreement between methods doesn't show that they're right.", "quantities": [{"quantity": "the lowest temperature at which the precursor by itself goes on depositing its metal, or a carbide, nitride, oxide or phosphide of it, in K", "methods_and_checks": ["Our own mean-field simulations of thermal ALD on one face of the film, every 25 °C from 50 to 650 °C, with rate constants from plane-wave DFT: rev-vdW-DF2's structures and vibrations, and each functional's single points. Doses are 10 Pa of the precursor for 2 s and 100 Pa of each co-reactant for 10 s. optB88-vdW is close kin to rev-vdW-DF2, and RPBE has no dispersion, which can give a molecule a false barrier to landing. The model has only the film's own surface and buries free carbon only where a quantity says so, so it can miss the decomposition that ends a real window. It assumes that by-products never return, so that an uphill cycle can run, that a dose of Si or B limits itself, and that just one layer of a compound film can react in a cycle, and mixes freely. It also assumes that H and a co-reactant's own species don't crowd the precursor's, though in DFT's layers they do. Many windows rest on that, so a note gives rev-vdW-DF2's value with shared crowding where it differs. Each cycle has its own list of steps, whose choice can change a carbon-bearing precursor's growth hundreds of times, and decide whether there is any. A full layer can jam, since a step's products need their whole size in it, which can give a false lack of growth. Growth can be very sensitive to those sizes: making one residue 7% smaller cut one cycle's a hundredfold, and giving fragments that differ only in H their own sizes, in place of one, moved some onsets by over 200 K, in several functionals alike. Growth counts as the film's where it's near its composition, the precursor doesn't go on depositing with its residues, and no one foreign solid stays favoured, with over one atom a nm² of its foreign elements on the face, through all the doses (in unlimited growth, the precursor's) of the last cycle, or of most of the last ones where they swing. One usually is after some dose, so a real film may be impure. Growth doesn't count as self-limited where a longer dose of the precursor, or of a co-reactant with Al or Zn, was found to raise the deposit steeply, to several layers. All four functionals put every checked deposition from a halide, a carbonyl or RuO4 too far uphill, by about half of its enthalpy's mean size, so a lack of growth, or etching, may be false even where they agree. This model missed our pass mark against published processes (70% of each outcome right, and temperatures within 50 K, better than guessing their median and 75% in order). So did an earlier version, whose cases guided its changes. It ran at its own doses, on flat faces, and is fitted to no case, but wasn't built blind to any. Growth counted, self-limited or not, at any temperature that the paper tried, unless one foreign solid stayed favoured. The figures are rev-vdW-DF2's. Its new cases are too few for a pass. Of 6 processes that grew the metal, it grew it in 3, but all of those are just old cases with one more dose. In 6 that grew an oxide or a nitride, it grew no metal, but nothing else either. For 7 precursors, its temperatures of decomposition were a mean 219 K from the published ones (42% of the absolute temperature; +162 K with its sign), or 120 K (23%; +40 K) if their carbon can become graphite, against 85 K for guessing their median. Many of the published ones are only upper bounds, and one is disputed. On the old cases, which are no test of the changes, it grew the metal in 19 of the 24 that did (RPBE in 4, and rev-vdW-DF2 in 2 if every adsorbate crowds every other), and wrongly in 3 of the 11 that didn't. It was off by 78 K (16%; +58 K) in 18 lowest reported temperatures of growth, against 47 K for guessing, and by 267 K (50%; +255 K) in 8 of decomposition, or 126 K (24%; +37 K) with graphite, against 86 K. Temperatures outside 50 to 650 °C count as those ends, and without graphite 9 of the 15 precursors didn't decompose below 650 °C. Most of the processes that grew the metal burn the ligands of Ru, Rh or Ir, and none confirms the model's growth from a chloride, or of a silicide or an aluminide. The model also missed our pass mark on published processes for Co, Cu, Ni, Pt, W and four nitrides, with no silicide or aluminide among them. They were listed beforehand, but the model was then changed after runs on closely related cycles, and a few weren't calculated. In rev-vdW-DF2 it grew the metal in 13 of 15 that did (7 if every adsorbate crowds every other, and 4 in RPBE), though two of those were only a Cu precursor's own decomposition. The count stayed at 13 until more of nitrogen's steps were added, which made it 14, but that came after these results had been seen, so the gain is no test. It grew the metal in just 2 of 12 more that had been set aside as poorer tests. It grew a conducting nitride in 2 of 10 that did, and only from 450 °C. Of 28 that gave an oxide, another nitride or nothing, it wrongly grew the conductor in 11 (4 with that crowding), and nothing in 14. With O₂ or O₃ as the only co-reactant, all 12 processes of Co, Cu, Ni and W really gave oxides, but it gave the metal in 7. It was off by a mean 122 K (23% of the absolute temperature; +89 K with its sign) in 11 lowest reported temperatures of growth, most of all on the nitrides, against 79 K for guessing their median. In 11 temperatures of decomposition, many only bounds and none on Cu or Ni, it was off by 264 K (51%; +264 K), or 135 K (26%; +84 K) with graphite, against 66 K. Those figures count as 650 °C the 2 that didn't grow below that, and the 7 that didn't decompose (1 with graphite)."], "members": [{"member": "CoSi(100)", "note": "With shared crowding, 448 K. Any metal from the precursor by itself grows at this compound face's rates, though it would soon cover the face, so such growth may be false. The precursor's carbon has no sink in the model's main runs, so any that stays shuts the face, and limits the growth by assumption. A lack of deposition by the precursor alone, or a window's upper end, is therefore no sign that it's stable. In the other limit, if its carbon can also become graphite with no barrier, which may be too easy, the precursor alone first goes on depositing at 200 °C in rev-vdW-DF2. Only bare C atoms and chains become graphite, so any other fragments can jam the face, and delay that by over 100 K.", "rev-vdW-DF2": 548.0, "r²SCAN+rVV10": 673.0, "optB88-vdW": 473.0, "RPBE": 548.0}, {"member": "CoSi₂(110)", "note": "No temperature can be given in rev-vdW-DF2, r²SCAN+rVV10, optB88-vdW and RPBE. With shared crowding, 773 K. The precursor's carbon has no sink in the model's main runs, so any that stays shuts the face, and limits the growth by assumption. A lack of deposition by the precursor alone, or a window's upper end, is therefore no sign that it's stable. In the other limit, if its carbon can also become graphite with no barrier, which may be too easy, the precursor alone first goes on depositing at 475 °C in rev-vdW-DF2. Only bare C atoms and chains become graphite, so any other fragments can jam the face, and delay that by over 100 K."}, {"member": "CoSi₂(111)", "note": "No temperature can be given in RPBE. With shared crowding, 548 K. Any metal from the precursor by itself grows at this compound face's rates, though it would soon cover the face, so such growth may be false. The precursor's carbon has no sink in the model's main runs, so any that stays shuts the face, and limits the growth by assumption. A lack of deposition by the precursor alone, or a window's upper end, is therefore no sign that it's stable. In the other limit, if its carbon can also become graphite with no barrier, which may be too easy, the precursor alone first goes on depositing at 250 °C in rev-vdW-DF2. Only bare C atoms and chains become graphite, so any other fragments can jam the face, and delay that by over 100 K.", "rev-vdW-DF2": 523.0, "optB88-vdW": 573.0}]}, {"quantity": "the lowest temperature at which one dose of the precursor by itself leaves a C atom a nm² in broken ligands, in K", "methods_and_checks": ["Our own mean-field simulations of thermal ALD on one face of the film, every 25 °C from 50 to 650 °C, with rate constants from plane-wave DFT: rev-vdW-DF2's structures and vibrations, and each functional's single points. Doses are 10 Pa of the precursor for 2 s and 100 Pa of each co-reactant for 10 s. optB88-vdW is close kin to rev-vdW-DF2, and RPBE has no dispersion, which can give a molecule a false barrier to landing. The model has only the film's own surface and buries free carbon only where a quantity says so, so it can miss the decomposition that ends a real window. It assumes that by-products never return, so that an uphill cycle can run, that a dose of Si or B limits itself, and that just one layer of a compound film can react in a cycle, and mixes freely. It also assumes that H and a co-reactant's own species don't crowd the precursor's, though in DFT's layers they do. Many windows rest on that, so a note gives rev-vdW-DF2's value with shared crowding where it differs. Each cycle has its own list of steps, whose choice can change a carbon-bearing precursor's growth hundreds of times, and decide whether there is any. A full layer can jam, since a step's products need their whole size in it, which can give a false lack of growth. Growth can be very sensitive to those sizes: making one residue 7% smaller cut one cycle's a hundredfold, and giving fragments that differ only in H their own sizes, in place of one, moved some onsets by over 200 K, in several functionals alike. Growth counts as the film's where it's near its composition, the precursor doesn't go on depositing with its residues, and no one foreign solid stays favoured, with over one atom a nm² of its foreign elements on the face, through all the doses (in unlimited growth, the precursor's) of the last cycle, or of most of the last ones where they swing. One usually is after some dose, so a real film may be impure. Growth doesn't count as self-limited where a longer dose of the precursor, or of a co-reactant with Al or Zn, was found to raise the deposit steeply, to several layers. All four functionals put every checked deposition from a halide, a carbonyl or RuO4 too far uphill, by about half of its enthalpy's mean size, so a lack of growth, or etching, may be false even where they agree. This model missed our pass mark against published processes (70% of each outcome right, and temperatures within 50 K, better than guessing their median and 75% in order). So did an earlier version, whose cases guided its changes. It ran at its own doses, on flat faces, and is fitted to no case, but wasn't built blind to any. Growth counted, self-limited or not, at any temperature that the paper tried, unless one foreign solid stayed favoured. The figures are rev-vdW-DF2's. Its new cases are too few for a pass. Of 6 processes that grew the metal, it grew it in 3, but all of those are just old cases with one more dose. In 6 that grew an oxide or a nitride, it grew no metal, but nothing else either. For 7 precursors, its temperatures of decomposition were a mean 219 K from the published ones (42% of the absolute temperature; +162 K with its sign), or 120 K (23%; +40 K) if their carbon can become graphite, against 85 K for guessing their median. Many of the published ones are only upper bounds, and one is disputed. On the old cases, which are no test of the changes, it grew the metal in 19 of the 24 that did (RPBE in 4, and rev-vdW-DF2 in 2 if every adsorbate crowds every other), and wrongly in 3 of the 11 that didn't. It was off by 78 K (16%; +58 K) in 18 lowest reported temperatures of growth, against 47 K for guessing, and by 267 K (50%; +255 K) in 8 of decomposition, or 126 K (24%; +37 K) with graphite, against 86 K. Temperatures outside 50 to 650 °C count as those ends, and without graphite 9 of the 15 precursors didn't decompose below 650 °C. Most of the processes that grew the metal burn the ligands of Ru, Rh or Ir, and none confirms the model's growth from a chloride, or of a silicide or an aluminide. The model also missed our pass mark on published processes for Co, Cu, Ni, Pt, W and four nitrides, with no silicide or aluminide among them. They were listed beforehand, but the model was then changed after runs on closely related cycles, and a few weren't calculated. In rev-vdW-DF2 it grew the metal in 13 of 15 that did (7 if every adsorbate crowds every other, and 4 in RPBE), though two of those were only a Cu precursor's own decomposition. The count stayed at 13 until more of nitrogen's steps were added, which made it 14, but that came after these results had been seen, so the gain is no test. It grew the metal in just 2 of 12 more that had been set aside as poorer tests. It grew a conducting nitride in 2 of 10 that did, and only from 450 °C. Of 28 that gave an oxide, another nitride or nothing, it wrongly grew the conductor in 11 (4 with that crowding), and nothing in 14. With O₂ or O₃ as the only co-reactant, all 12 processes of Co, Cu, Ni and W really gave oxides, but it gave the metal in 7. It was off by a mean 122 K (23% of the absolute temperature; +89 K with its sign) in 11 lowest reported temperatures of growth, most of all on the nitrides, against 79 K for guessing their median. In 11 temperatures of decomposition, many only bounds and none on Cu or Ni, it was off by 264 K (51%; +264 K), or 135 K (26%; +84 K) with graphite, against 66 K. Those figures count as 650 °C the 2 that didn't grow below that, and the 7 that didn't decompose (1 with graphite)."], "members": [{"member": "CoSi(100)", "note": "With shared crowding, 423 K. Any metal from the precursor by itself grows at this compound face's rates, though it would soon cover the face, so such growth may be false. The precursor's carbon has no sink in the model's main runs, so any that stays shuts the face, and limits the growth by assumption. A lack of deposition by the precursor alone, or a window's upper end, is therefore no sign that it's stable. In the other limit, if its carbon can also become graphite with no barrier, which may be too easy, the precursor alone first goes on depositing at 200 °C in rev-vdW-DF2. Only bare C atoms and chains become graphite, so any other fragments can jam the face, and delay that by over 100 K.", "rev-vdW-DF2": 398.0, "r²SCAN+rVV10": 423.0, "optB88-vdW": 398.0, "RPBE": 398.0}, {"member": "CoSi₂(110)", "note": "None up to 923 K in RPBE. Perhaps lower in rev-vdW-DF2, r²SCAN+rVV10 and optB88-vdW. The precursor's carbon has no sink in the model's main runs, so any that stays shuts the face, and limits the growth by assumption. A lack of deposition by the precursor alone, or a window's upper end, is therefore no sign that it's stable. In the other limit, if its carbon can also become graphite with no barrier, which may be too easy, the precursor alone first goes on depositing at 475 °C in rev-vdW-DF2. Only bare C atoms and chains become graphite, so any other fragments can jam the face, and delay that by over 100 K.", "rev-vdW-DF2": 323.0, "r²SCAN+rVV10": 323.0, "optB88-vdW": 323.0}, {"member": "CoSi₂(111)", "note": "None up to 923 K in RPBE. Perhaps lower in rev-vdW-DF2, r²SCAN+rVV10 and optB88-vdW. Any metal from the precursor by itself grows at this compound face's rates, though it would soon cover the face, so such growth may be false. The precursor's carbon has no sink in the model's main runs, so any that stays shuts the face, and limits the growth by assumption. A lack of deposition by the precursor alone, or a window's upper end, is therefore no sign that it's stable. In the other limit, if its carbon can also become graphite with no barrier, which may be too easy, the precursor alone first goes on depositing at 250 °C in rev-vdW-DF2. Only bare C atoms and chains become graphite, so any other fragments can jam the face, and delay that by over 100 K.", "rev-vdW-DF2": 323.0, "r²SCAN+rVV10": 323.0, "optB88-vdW": 323.0}], "agreement": {"margin": 25.0, "all methods but RPBE": {"on_each_member's_sign": {"agree": 3, "disagree": 0}, "on_each_pair's_order": {"agree": 2, "disagree": 0, "too_close_to_tell": 1}}, "all methods": {"on_each_member's_sign": {"agree": 3, "disagree": 0}, "on_each_pair's_order": {"agree": 2, "disagree": 0, "too_close_to_tell": 1}}, "r²SCAN+rVV10 against rev-vdW-DF2": {"on_each_member's_sign": {"agree": 3, "disagree": 0}, "on_each_pair's_order": {"agree": 2, "disagree": 0, "too_close_to_tell": 1}, "mean_difference": 8.33, "mean_absolute_difference_as_percent_of_the_mean_size": 2.4, "mean_absolute_difference_in_changes_between_members_as_percent_of_their_mean_size": 33.3}, "optB88-vdW against rev-vdW-DF2": {"on_each_member's_sign": {"agree": 3, "disagree": 0}, "on_each_pair's_order": {"agree": 2, "disagree": 0, "too_close_to_tell": 1}, "mean_difference": 0.0, "mean_absolute_difference_as_percent_of_the_mean_size": 0.0, "mean_absolute_difference_in_changes_between_members_as_percent_of_their_mean_size": 0.0}}}, {"quantity": "the lowest temperature at which the precursor by itself goes on depositing if its carbon can also become graphite with no barrier, in K", "methods_and_checks": ["Our own mean-field simulations of thermal ALD on one face of the film, every 25 °C from 50 to 650 °C, with rate constants from plane-wave DFT: rev-vdW-DF2's structures and vibrations, and each functional's single points. Doses are 10 Pa of the precursor for 2 s and 100 Pa of each co-reactant for 10 s. optB88-vdW is close kin to rev-vdW-DF2, and RPBE has no dispersion, which can give a molecule a false barrier to landing. The model has only the film's own surface and buries free carbon only where a quantity says so, so it can miss the decomposition that ends a real window. It assumes that by-products never return, so that an uphill cycle can run, that a dose of Si or B limits itself, and that just one layer of a compound film can react in a cycle, and mixes freely. It also assumes that H and a co-reactant's own species don't crowd the precursor's, though in DFT's layers they do. Many windows rest on that, so a note gives rev-vdW-DF2's value with shared crowding where it differs. Each cycle has its own list of steps, whose choice can change a carbon-bearing precursor's growth hundreds of times, and decide whether there is any. A full layer can jam, since a step's products need their whole size in it, which can give a false lack of growth. Growth can be very sensitive to those sizes: making one residue 7% smaller cut one cycle's a hundredfold, and giving fragments that differ only in H their own sizes, in place of one, moved some onsets by over 200 K, in several functionals alike. Growth counts as the film's where it's near its composition, the precursor doesn't go on depositing with its residues, and no one foreign solid stays favoured, with over one atom a nm² of its foreign elements on the face, through all the doses (in unlimited growth, the precursor's) of the last cycle, or of most of the last ones where they swing. One usually is after some dose, so a real film may be impure. Growth doesn't count as self-limited where a longer dose of the precursor, or of a co-reactant with Al or Zn, was found to raise the deposit steeply, to several layers. All four functionals put every checked deposition from a halide, a carbonyl or RuO4 too far uphill, by about half of its enthalpy's mean size, so a lack of growth, or etching, may be false even where they agree. This model missed our pass mark against published processes (70% of each outcome right, and temperatures within 50 K, better than guessing their median and 75% in order). So did an earlier version, whose cases guided its changes. It ran at its own doses, on flat faces, and is fitted to no case, but wasn't built blind to any. Growth counted, self-limited or not, at any temperature that the paper tried, unless one foreign solid stayed favoured. The figures are rev-vdW-DF2's. Its new cases are too few for a pass. Of 6 processes that grew the metal, it grew it in 3, but all of those are just old cases with one more dose. In 6 that grew an oxide or a nitride, it grew no metal, but nothing else either. For 7 precursors, its temperatures of decomposition were a mean 219 K from the published ones (42% of the absolute temperature; +162 K with its sign), or 120 K (23%; +40 K) if their carbon can become graphite, against 85 K for guessing their median. Many of the published ones are only upper bounds, and one is disputed. On the old cases, which are no test of the changes, it grew the metal in 19 of the 24 that did (RPBE in 4, and rev-vdW-DF2 in 2 if every adsorbate crowds every other), and wrongly in 3 of the 11 that didn't. It was off by 78 K (16%; +58 K) in 18 lowest reported temperatures of growth, against 47 K for guessing, and by 267 K (50%; +255 K) in 8 of decomposition, or 126 K (24%; +37 K) with graphite, against 86 K. Temperatures outside 50 to 650 °C count as those ends, and without graphite 9 of the 15 precursors didn't decompose below 650 °C. Most of the processes that grew the metal burn the ligands of Ru, Rh or Ir, and none confirms the model's growth from a chloride, or of a silicide or an aluminide. The model also missed our pass mark on published processes for Co, Cu, Ni, Pt, W and four nitrides, with no silicide or aluminide among them. They were listed beforehand, but the model was then changed after runs on closely related cycles, and a few weren't calculated. In rev-vdW-DF2 it grew the metal in 13 of 15 that did (7 if every adsorbate crowds every other, and 4 in RPBE), though two of those were only a Cu precursor's own decomposition. The count stayed at 13 until more of nitrogen's steps were added, which made it 14, but that came after these results had been seen, so the gain is no test. It grew the metal in just 2 of 12 more that had been set aside as poorer tests. It grew a conducting nitride in 2 of 10 that did, and only from 450 °C. Of 28 that gave an oxide, another nitride or nothing, it wrongly grew the conductor in 11 (4 with that crowding), and nothing in 14. With O₂ or O₃ as the only co-reactant, all 12 processes of Co, Cu, Ni and W really gave oxides, but it gave the metal in 7. It was off by a mean 122 K (23% of the absolute temperature; +89 K with its sign) in 11 lowest reported temperatures of growth, most of all on the nitrides, against 79 K for guessing their median. In 11 temperatures of decomposition, many only bounds and none on Cu or Ni, it was off by 264 K (51%; +264 K), or 135 K (26%; +84 K) with graphite, against 66 K. Those figures count as 650 °C the 2 that didn't grow below that, and the 7 that didn't decompose (1 with graphite)."], "members": [{"member": "CoSi(100)", "note": "With shared crowding, 423 K. Any metal from the precursor by itself grows at this compound face's rates, though it would soon cover the face, so such growth may be false. The precursor's carbon has no sink in the model's main runs, so any that stays shuts the face, and limits the growth by assumption. A lack of deposition by the precursor alone, or a window's upper end, is therefore no sign that it's stable. In the other limit, if its carbon can also become graphite with no barrier, which may be too easy, the precursor alone first goes on depositing at 200 °C in rev-vdW-DF2. Only bare C atoms and chains become graphite, so any other fragments can jam the face, and delay that by over 100 K.", "rev-vdW-DF2": 473.0, "optB88-vdW": 473.0, "RPBE": 523.0}, {"member": "CoSi₂(110)", "note": "No temperature can be given in RPBE. With shared crowding, none. The precursor's carbon has no sink in the model's main runs, so any that stays shuts the face, and limits the growth by assumption. A lack of deposition by the precursor alone, or a window's upper end, is therefore no sign that it's stable. In the other limit, if its carbon can also become graphite with no barrier, which may be too easy, the precursor alone first goes on depositing at 475 °C in rev-vdW-DF2. Only bare C atoms and chains become graphite, so any other fragments can jam the face, and delay that by over 100 K.", "rev-vdW-DF2": 748.0, "r²SCAN+rVV10": 798.0, "optB88-vdW": 723.0}, {"member": "CoSi₂(111)", "note": "No temperature can be given in RPBE. With shared crowding, 548 K. Any metal from the precursor by itself grows at this compound face's rates, though it would soon cover the face, so such growth may be false. The precursor's carbon has no sink in the model's main runs, so any that stays shuts the face, and limits the growth by assumption. A lack of deposition by the precursor alone, or a window's upper end, is therefore no sign that it's stable. In the other limit, if its carbon can also become graphite with no barrier, which may be too easy, the precursor alone first goes on depositing at 250 °C in rev-vdW-DF2. Only bare C atoms and chains become graphite, so any other fragments can jam the face, and delay that by over 100 K.", "rev-vdW-DF2": 523.0, "optB88-vdW": 573.0}]}, {"quantity": "the width of the film's window of self-limited growth up to 400 °C, in K (25 for each temperature in it)", "methods_and_checks": ["Our own mean-field simulations of thermal ALD on one face of the film, every 25 °C from 50 to 650 °C, with rate constants from plane-wave DFT: rev-vdW-DF2's structures and vibrations, and each functional's single points. Doses are 10 Pa of the precursor for 2 s and 100 Pa of each co-reactant for 10 s. optB88-vdW is close kin to rev-vdW-DF2, and RPBE has no dispersion, which can give a molecule a false barrier to landing. The model has only the film's own surface and buries free carbon only where a quantity says so, so it can miss the decomposition that ends a real window. It assumes that by-products never return, so that an uphill cycle can run, that a dose of Si or B limits itself, and that just one layer of a compound film can react in a cycle, and mixes freely. It also assumes that H and a co-reactant's own species don't crowd the precursor's, though in DFT's layers they do. Many windows rest on that, so a note gives rev-vdW-DF2's value with shared crowding where it differs. Each cycle has its own list of steps, whose choice can change a carbon-bearing precursor's growth hundreds of times, and decide whether there is any. A full layer can jam, since a step's products need their whole size in it, which can give a false lack of growth. Growth can be very sensitive to those sizes: making one residue 7% smaller cut one cycle's a hundredfold, and giving fragments that differ only in H their own sizes, in place of one, moved some onsets by over 200 K, in several functionals alike. Growth counts as the film's where it's near its composition, the precursor doesn't go on depositing with its residues, and no one foreign solid stays favoured, with over one atom a nm² of its foreign elements on the face, through all the doses (in unlimited growth, the precursor's) of the last cycle, or of most of the last ones where they swing. One usually is after some dose, so a real film may be impure. Growth doesn't count as self-limited where a longer dose of the precursor, or of a co-reactant with Al or Zn, was found to raise the deposit steeply, to several layers. All four functionals put every checked deposition from a halide, a carbonyl or RuO4 too far uphill, by about half of its enthalpy's mean size, so a lack of growth, or etching, may be false even where they agree. This model missed our pass mark against published processes (70% of each outcome right, and temperatures within 50 K, better than guessing their median and 75% in order). So did an earlier version, whose cases guided its changes. It ran at its own doses, on flat faces, and is fitted to no case, but wasn't built blind to any. Growth counted, self-limited or not, at any temperature that the paper tried, unless one foreign solid stayed favoured. The figures are rev-vdW-DF2's. Its new cases are too few for a pass. Of 6 processes that grew the metal, it grew it in 3, but all of those are just old cases with one more dose. In 6 that grew an oxide or a nitride, it grew no metal, but nothing else either. For 7 precursors, its temperatures of decomposition were a mean 219 K from the published ones (42% of the absolute temperature; +162 K with its sign), or 120 K (23%; +40 K) if their carbon can become graphite, against 85 K for guessing their median. Many of the published ones are only upper bounds, and one is disputed. On the old cases, which are no test of the changes, it grew the metal in 19 of the 24 that did (RPBE in 4, and rev-vdW-DF2 in 2 if every adsorbate crowds every other), and wrongly in 3 of the 11 that didn't. It was off by 78 K (16%; +58 K) in 18 lowest reported temperatures of growth, against 47 K for guessing, and by 267 K (50%; +255 K) in 8 of decomposition, or 126 K (24%; +37 K) with graphite, against 86 K. Temperatures outside 50 to 650 °C count as those ends, and without graphite 9 of the 15 precursors didn't decompose below 650 °C. Most of the processes that grew the metal burn the ligands of Ru, Rh or Ir, and none confirms the model's growth from a chloride, or of a silicide or an aluminide. The model also missed our pass mark on published processes for Co, Cu, Ni, Pt, W and four nitrides, with no silicide or aluminide among them. They were listed beforehand, but the model was then changed after runs on closely related cycles, and a few weren't calculated. In rev-vdW-DF2 it grew the metal in 13 of 15 that did (7 if every adsorbate crowds every other, and 4 in RPBE), though two of those were only a Cu precursor's own decomposition. The count stayed at 13 until more of nitrogen's steps were added, which made it 14, but that came after these results had been seen, so the gain is no test. It grew the metal in just 2 of 12 more that had been set aside as poorer tests. It grew a conducting nitride in 2 of 10 that did, and only from 450 °C. Of 28 that gave an oxide, another nitride or nothing, it wrongly grew the conductor in 11 (4 with that crowding), and nothing in 14. With O₂ or O₃ as the only co-reactant, all 12 processes of Co, Cu, Ni and W really gave oxides, but it gave the metal in 7. It was off by a mean 122 K (23% of the absolute temperature; +89 K with its sign) in 11 lowest reported temperatures of growth, most of all on the nitrides, against 79 K for guessing their median. In 11 temperatures of decomposition, many only bounds and none on Cu or Ni, it was off by 264 K (51%; +264 K), or 135 K (26%; +84 K) with graphite, against 66 K. Those figures count as 650 °C the 2 that didn't grow below that, and the 7 that didn't decompose (1 with graphite)."], "members": [{"member": "CoSi(100)", "note": "Any metal from the precursor by itself grows at this compound face's rates, though it would soon cover the face, so such growth may be false. The precursor's carbon has no sink in the model's main runs, so any that stays shuts the face, and limits the growth by assumption. A lack of deposition by the precursor alone, or a window's upper end, is therefore no sign that it's stable. In the other limit, if its carbon can also become graphite with no barrier, which may be too easy, the precursor alone first goes on depositing at 200 °C in rev-vdW-DF2. Only bare C atoms and chains become graphite, so any other fragments can jam the face, and delay that by over 100 K. Growth counts as self-limited at 375 to 650 °C in RPBE, though it's unlimited at a lower temperature. Only thresholds tell the two apart, so it may still rise in step with the dose.", "rev-vdW-DF2": 0.0, "r²SCAN+rVV10": 0.0, "optB88-vdW": 0.0, "RPBE": 0.0}, {"member": "CoSi₂(110)", "note": "The precursor's carbon has no sink in the model's main runs, so any that stays shuts the face, and limits the growth by assumption. A lack of deposition by the precursor alone, or a window's upper end, is therefore no sign that it's stable. In the other limit, if its carbon can also become graphite with no barrier, which may be too easy, the precursor alone first goes on depositing at 475 °C in rev-vdW-DF2. Only bare C atoms and chains become graphite, so any other fragments can jam the face, and delay that by over 100 K. ", "rev-vdW-DF2": 0.0, "r²SCAN+rVV10": 0.0, "optB88-vdW": 0.0, "RPBE": 0.0}, {"member": "CoSi₂(111)", "note": "Any metal from the precursor by itself grows at this compound face's rates, though it would soon cover the face, so such growth may be false. The precursor's carbon has no sink in the model's main runs, so any that stays shuts the face, and limits the growth by assumption. A lack of deposition by the precursor alone, or a window's upper end, is therefore no sign that it's stable. In the other limit, if its carbon can also become graphite with no barrier, which may be too easy, the precursor alone first goes on depositing at 250 °C in rev-vdW-DF2. Only bare C atoms and chains become graphite, so any other fragments can jam the face, and delay that by over 100 K.", "rev-vdW-DF2": 0.0, "r²SCAN+rVV10": 0.0, "optB88-vdW": 0.0, "RPBE": 0.0}], "agreement": {"margin": 25.0, "all methods but RPBE": {"on_each_member's_sign": {"agree": 0, "disagree": 0, "too_close_to_tell": 3}, "on_each_pair's_order": {"agree": 0, "disagree": 0, "too_close_to_tell": 3}}, "all methods": {"on_each_member's_sign": {"agree": 0, "disagree": 0, "too_close_to_tell": 3}, "on_each_pair's_order": {"agree": 0, "disagree": 0, "too_close_to_tell": 3}}, "r²SCAN+rVV10 against rev-vdW-DF2": {"on_each_member's_sign": {"agree": 0, "disagree": 0, "too_close_to_tell": 3}, "on_each_pair's_order": {"agree": 0, "disagree": 0, "too_close_to_tell": 3}, "mean_difference": 0.0, "mean_absolute_difference_as_percent_of_the_mean_size": null, "mean_absolute_difference_in_changes_between_members_as_percent_of_their_mean_size": null}, "optB88-vdW against rev-vdW-DF2": {"on_each_member's_sign": {"agree": 0, "disagree": 0, "too_close_to_tell": 3}, "on_each_pair's_order": {"agree": 0, "disagree": 0, "too_close_to_tell": 3}, "mean_difference": 0.0, "mean_absolute_difference_as_percent_of_the_mean_size": null, "mean_absolute_difference_in_changes_between_members_as_percent_of_their_mean_size": null}, "RPBE against rev-vdW-DF2": {"on_each_member's_sign": {"agree": 0, "disagree": 0, "too_close_to_tell": 3}, "on_each_pair's_order": {"agree": 0, "disagree": 0, "too_close_to_tell": 3}, "mean_difference": 0.0, "mean_absolute_difference_as_percent_of_the_mean_size": null, "mean_absolute_difference_in_changes_between_members_as_percent_of_their_mean_size": null}}}]}